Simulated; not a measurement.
{"material": "P-3m1 La₂O₂S(0001) on Cmc2₁ Si₂N₂O(110)", "family": "junctions of semiconductors and insulators", "design": {"substrate": "Si2N2O", "film": "La2O2S", "fit": 1}, "method": "One abrupt interface between two stoichiometric slabs in vacuum, at 0 K, with the film strained to the substrate. Indices are on the axes of each space group's standard setting. Each crystal was relaxed beforehand in r²SCAN+rVV10 in VASP. The learned potential PET-MAD ranked its faces and endings, and with D3 chose the arrangement, and but for magnetic metals and some other magnets set the film's thinning and inner displacements and each slab's far face, which DFT holds as they are. r²SCAN+rVV10 in our DFT code (PAW, 480 eV, dipole correction) relaxed up to 6 Å on each side of the interface, and the same atoms of each slab alone, for up to three pairs of endings. The values are those of the pair with the highest work of separation less the cost of its two cuts, which is the potential's less what the bare slabs gain in DFT. Band edges are those of the unstrained bulk crystals in HSE06, plus any spin–orbit shift from r²SCAN in VASP, lined up by the atoms' potentials in each slab's middle, and followed to the interface along any field there.", "check_against_measurements": {"summary": "The valence offsets were compared with published measurements on 103 pairs, whatever face was measured, and the conduction offsets on 40, many of them derived from measured gaps. They were 0.91 and 0.93 eV off (root mean square). Half of the valence offsets were within 0.38 eV, but 19 missed by over 1 eV, and the worst by 3.9 eV. Sorted afterwards, those with a face that is said to be made neutral by a partly filled plane, or with a warning of a field, did no better than predicting no change, and those with a gap of over 6 eV were about 1.2 eV off. The work and the dipole are unchecked. About a fifth of the library was added after this comparison: most of its magnets, ordered alloys and semimetals, every crystal of over 24 atoms, and those with Pr, Nd or a noble gas.", "properties": {"valence offset": {"bar": "missed, with a mean error in a change of 0.92 eV, against a bar of 0.35 and 1.76 for predicting no change", "least_change_taken_as_resolved": "0.95 eV"}, "conduction offset": {"bar": "missed, with a mean error in a change of 0.70 eV, against a bar of 0.35 and 1.42 for predicting no change", "least_change_taken_as_resolved": "0.95 eV"}}}, "warnings": ["Nothing tests how far the two crystals would react in time, or whether this interface could be grown. Other faces, endings or oxygen contents can give very different values."], "caution": "Some of these results are doubtful; see the notes after them.", "substrate": {"formula": "Si2N2O", "space_group": "Cmc2_1", "lattice_lengths_A": [8.874, 5.489, 4.849], "face": "(110)", "cells_in_the_ending": 1, "outer_planes_before_relaxing": "SiN, O at 0.6 Å, N at 1.2 Å, Si₂ at 1.6 Å", "on_the_relaxed_bare_face": "each element's outermost atom lies at a depth of 0.0 Å for N, 0.4 Å for Si and 0.5 Å for O", "hse06_gap_eV": 6.65, "r2scan_rvv10_gap_without_spin_orbit_coupling_eV": 5.54, "spin_orbit_coupling_included": false, "bare_ionisation_energy_eV": 7.83, "bare_electron_affinity_eV": 1.18}, "film": {"formula": "La2O2S", "space_group": "P-3m1", "lattice_lengths_A": [4.042, 4.042, 6.931], "face": "(0001)", "cells_in_the_ending": 1, "outer_planes_before_relaxing": "O, La at 0.6 Å, S at 2.6 Å", "on_the_relaxed_bare_face": "each element's outermost atom lies at a depth of 0.0 Å for O, 0.6 Å for La and 2.5 Å for S", "note": "The lattice lengths are the unstrained crystal's, and the bare levels the strained film's.", "hse06_gap_eV": 4.08, "r2scan_rvv10_gap_without_spin_orbit_coupling_eV": 3.34, "spin_orbit_coupling_included": true, "bare_ionisation_energy_eV": 5.56, "bare_electron_affinity_eV": 1.48}, "fit": "7 cells of La₂O₂S(0001) on 4 of Si₂N₂O(110), with [1-540] along [1-10], in 101.2 Å² and 265 atoms; the film is strained by +4.7% and −2.4% in the plane and −0.8% along its normal", "values": {"valence_offset_eV": 0.15, "conduction_offset_eV": -2.41, "work_of_separation_J_per_m2": 2.44, "shortest_distance_across_A": 1.64, "interface_dipole_eV": -2.11, "alignment": "straddling (type I), with the lower conduction edge in La₂O₂S and the higher valence edge in La₂O₂S"}, "standard_errors": {}, "definitions": {"valence_offset_eV": "The film's valence edge less the substrate's.", "conduction_offset_eV": "The film's conduction edge less the substrate's.", "work_of_separation_J_per_m2": "The energy to part the interface into two relaxed slabs, with the film still strained.", "shortest_distance_across_A": "The shortest distance between an atom of the substrate and one of the film.", "interface_dipole_eV": "How far joining raises the film's levels against the substrate's, from where a common vacuum level puts them."}, "search": ["the learned potential PET-MAD, with D3's dispersion, relaxed 32 placings, and has a work of separation of 2.48 J/m² for this one", "Si₂N₂O ends, before relaxing and in one cell of its face, in SiN, O at 0.6 Å, N at 1.2 Å, Si₂ at 1.6 Å", "La₂O₂S ends, before relaxing and in one cell of its face, in O, La at 0.6 Å, S at 2.6 Å"], "other_endings": [], "bonding": "shortest distance across 1.64 Å (O–Si, the film's atom first); contacts within 1.17 times their covalent radii and 0.7 Å of both atoms' shortest: O–Si 4.0 per nm² at 1.64–1.66 Å, La–N 4.9 per nm² at 2.40–3.06 Å, La–O 3.0 per nm² at 2.79–2.99 Å", "structure": {"cell_A": [[0.0, 10.435, 0.0], [-9.698, -5.217, 0.0], [0.0, 0.0, 51.2]], "symbols": "N Si O N Si Si N O Si N N Si O N Si Si N O Si N N Si O N Si Si N O Si N N Si O N Si Si N O Si N N Si O N Si Si N O Si N N Si O N Si Si N O Si N N Si O N Si Si N O Si N N Si O N Si Si N O Si N N Si O N Si Si N O Si N N Si O N Si Si N O Si N N Si O N Si Si N O Si N N Si O N Si Si N O Si N N Si O N Si Si N O Si N N Si O N Si Si N O Si N N Si O N Si Si N O Si N N Si O N Si Si N O Si N O La S La O O La S La O O La S La O O La S La O O La S La O O La S La O O La S La O O La S La O O La S La O O La S La O O La S La O O La S La O O La S La O O La S La O O La S La O O La S La O O La S La O O La S La O O La S La O O La S La O O La S La O", "substrate_atoms": 160, "positions_from_the_learned_potential_A": [[-4.12, 2.26, 6.85], [-2.62, 2.62, 7.26], [-2.03, 4.1, 7.37], [-1.67, 1.46, 8.01], [-9.67, -3.53, 8.25], [-2.42, 5.22, 8.53], [-4.1, 0.19, 8.82], [-4.63, 2.77, 9.48], [-0.0, 4.31, 9.93], [-1.68, 4.71, 9.99], [-4.1, 4.51, 11.47], [-2.43, 4.88, 11.54], [-2.17, 1.17, 12.07], [-1.68, 3.77, 12.63], [-0.0, 4.01, 12.94], [-2.43, 2.33, 13.18], [-4.1, 2.56, 13.5], [-4.59, 5.16, 14.06], [-0.0, 1.45, 14.59], [-1.68, 1.84, 14.66], [-4.1, 1.61, 16.13], [-2.43, 1.99, 16.2], [-2.17, 3.5, 16.73], [-1.68, 0.89, 17.29], [-0.0, 1.12, 17.61], [-2.43, 4.66, 17.85], [-4.1, 4.89, 18.16], [-4.59, 2.27, 18.72], [-0.0, 3.79, 19.24], [-1.67, 4.21, 19.33], [-4.12, 4.01, 20.77], [-2.44, 4.38, 20.85], [-2.13, 0.59, 21.32], [-1.68, 3.23, 21.89], [-0.01, 3.37, 22.16], [-2.39, 1.75, 22.44], [-4.07, 1.98, 22.64], [-4.5, 4.51, 23.44], [-0.06, 0.91, 23.81], [-1.68, 1.33, 23.9], [-4.12, 7.48, 6.85], [-2.62, 7.84, 7.26], [-2.03, 9.32, 7.37], [-1.67, 6.68, 8.01], [-9.67, 1.68, 8.25], [-2.42, 0.01, 8.53], [-4.1, 5.41, 8.82], [-4.63, -2.45, 9.48], [-0.0, 9.53, 9.93], [-1.68, -0.51, 9.99], [-4.1, -0.71, 11.47], [-2.43, -0.34, 11.54], [-2.17, 6.39, 12.07], [-1.68, 8.99, 12.63], [-0.0, 9.22, 12.94], [-2.43, 7.55, 13.18], [-4.1, 7.78, 13.5], [-4.59, -0.06, 14.06], [-0.0, 6.67, 14.59], [-1.68, 7.06, 14.66], [-4.1, 6.82, 16.13], [-2.43, 7.21, 16.2], [-2.17, 8.72, 16.73], [-1.68, 6.1, 17.29], [-0.0, 6.34, 17.61], [-2.43, -0.56, 17.85], [-4.1, -0.33, 18.16], [-4.59, 7.49, 18.72], [-0.01, 9.0, 19.26], [-1.69, 9.34, 19.32], [-4.1, -1.3, 20.84], [-2.41, -0.95, 20.89], [-2.26, 5.87, 21.46], [-1.68, 8.41, 22.05], [-9.69, 3.41, 22.31], [-2.41, 6.95, 22.69], [-4.11, 7.25, 23.0], [-4.5, -0.61, 23.5], [-0.01, 5.97, 23.83], [-1.63, 6.34, 24.08], [-8.97, -2.96, 6.85], [-7.47, -2.6, 7.26], [-6.88, -1.11, 7.37], [-6.52, 6.68, 8.01], [-4.82, 6.9, 8.25], [-7.27, 0.01, 8.53], [-8.95, 5.41, 8.82], [-9.48, -2.45, 9.48], [-4.85, -0.9, 9.93], [-6.53, -0.51, 9.99], [-8.95, -0.71, 11.47], [-7.28, -0.34, 11.54], [-7.02, 6.39, 12.07], [-6.52, -1.44, 12.63], [-4.85, -1.21, 12.94], [-7.27, -2.89, 13.18], [-8.95, -2.66, 13.5], [-9.44, -0.06, 14.06], [-4.85, 6.67, 14.59], [-6.52, -3.38, 14.66], [-8.95, -3.61, 16.13], [-7.27, -3.23, 16.2], [-7.02, -1.71, 16.73], [-6.52, 6.1, 17.29], [-4.85, 6.34, 17.61], [-7.27, -0.56, 17.85], [-8.95, -0.33, 18.16], [-9.44, -2.95, 18.72], [-4.84, -1.44, 19.27], [-6.51, -1.05, 19.32], [-8.93, -1.27, 20.76], [-7.26, -0.87, 20.86], [-7.04, 5.9, 21.22], [-6.52, -1.96, 22.0], [-4.84, -1.74, 22.34], [-7.28, -3.48, 22.44], [-8.96, -3.28, 22.69], [-9.37, -0.79, 23.37], [-5.01, 6.04, 23.84], [-6.64, 6.35, 23.87], [-8.97, 2.26, 6.85], [-7.47, 2.62, 7.26], [-6.88, 4.1, 7.37], [-6.52, 1.46, 8.01], [-4.82, 1.68, 8.25], [-7.27, 5.22, 8.53], [-8.95, 0.19, 8.82], [-9.48, 2.77, 9.48], [-4.85, 4.31, 9.93], [-6.53, 4.71, 9.99], [-8.95, 4.51, 11.47], [-7.28, 4.88, 11.54], [-7.02, 1.17, 12.07], [-6.52, 3.77, 12.63], [-4.85, 4.01, 12.94], [-7.27, 2.33, 13.18], [-8.95, 2.56, 13.5], [-9.44, 5.16, 14.06], [-4.85, 1.45, 14.59], [-6.52, 1.84, 14.66], [-8.95, 1.61, 16.13], [-7.27, 1.99, 16.2], [-7.02, 3.5, 16.73], [-6.52, 0.89, 17.29], [-4.85, 1.12, 17.61], [-7.27, 4.66, 17.85], [-8.95, 4.89, 18.16], [-9.44, 2.27, 18.72], [-4.86, 3.79, 19.24], [-6.54, 4.13, 19.3], [-8.97, 3.93, 20.82], [-7.29, 4.34, 20.83], [-7.05, 0.66, 21.34], [-6.54, 3.27, 21.95], [-4.85, 3.42, 22.21], [-7.24, 1.78, 22.53], [-8.94, 1.95, 22.84], [-9.41, 4.56, 23.46], [-4.79, 1.0, 23.84], [-6.42, 1.35, 23.9], [-8.87, -1.52, 44.35], [-6.54, -0.77, 43.8], [-7.0, -3.01, 41.85], [-8.85, -1.52, 39.9], [-6.56, -0.81, 39.28], [-8.84, -1.5, 37.51], [-6.55, -0.79, 36.88], [-7.01, -3.02, 34.96], [-8.86, -1.53, 33.03], [-6.56, -0.81, 32.4], [-8.84, -1.5, 30.63], [-6.56, -0.8, 30.01], [-6.99, -3.1, 28.06], [-8.52, -1.65, 25.88], [-6.5, -0.95, 25.81], [-6.1, 1.46, 44.35], [-3.77, 2.22, 43.8], [-4.23, -0.03, 41.85], [-6.08, 1.46, 39.9], [-3.79, 2.17, 39.28], [-6.07, 1.48, 37.51], [-3.78, 2.2, 36.88], [-4.24, -0.04, 34.96], [-6.09, 1.45, 33.03], [-3.79, 2.17, 32.4], [-6.07, 1.48, 30.63], [-3.79, 2.18, 30.02], [-4.26, -0.04, 28.19], [-6.59, 1.39, 26.26], [-4.19, 1.42, 25.32], [-0.56, 7.42, 44.35], [-7.92, 2.96, 43.8], [-8.39, 0.72, 41.85], [-0.54, 7.42, 39.9], [-7.95, 2.91, 39.28], [-0.53, 7.44, 37.51], [-7.94, 2.94, 36.88], [-8.4, 0.71, 34.96], [-0.55, 7.42, 33.03], [-7.95, 2.91, 32.4], [-0.53, 7.44, 30.63], [-7.98, 2.93, 30.04], [-8.51, 0.63, 28.27], [-0.58, 7.63, 26.32], [-8.08, 3.15, 25.95], [-3.33, 4.44, 44.35], [-1.0, 5.2, 43.8], [-1.46, 2.96, 41.85], [-3.31, 4.44, 39.9], [-1.02, 5.15, 39.28], [-3.3, 4.46, 37.51], [-1.01, 5.18, 36.88], [-1.47, 2.94, 34.96], [-3.32, 4.43, 33.03], [-1.02, 5.15, 32.4], [-3.3, 4.46, 30.63], [-1.03, 5.17, 30.01], [-1.41, 3.09, 27.8], [-3.29, 4.27, 25.93], [-9.04, 0.62, 25.33], [-7.48, 5.19, 44.35], [-5.15, 5.94, 43.8], [-5.62, 3.7, 41.85], [-7.46, 5.19, 39.9], [-5.18, 5.9, 39.28], [-7.46, 5.21, 37.51], [-5.17, 5.92, 36.88], [-5.63, 3.69, 34.96], [-7.47, 5.18, 33.03], [-5.18, 5.9, 32.4], [-7.46, 5.21, 30.63], [-5.15, 5.92, 30.0], [-5.37, 3.7, 27.87], [-7.33, 5.16, 26.05], [-4.65, 6.0, 25.45], [-1.94, 0.72, 44.35], [-9.31, -3.75, 43.8], [-0.08, 9.66, 41.85], [-1.92, 0.72, 39.9], [-9.34, -3.79, 39.28], [-1.91, 0.74, 37.51], [-9.32, -3.77, 36.88], [-0.09, 9.65, 34.96], [-1.93, 0.71, 33.03], [-9.34, -3.79, 32.4], [-1.91, 0.74, 30.63], [-9.3, -3.75, 30.02], [-0.12, 9.75, 28.2], [-2.04, 0.68, 26.21], [-9.25, -4.06, 25.36], [-4.71, -2.27, 44.35], [-2.38, 8.92, 43.8], [-2.85, 6.68, 41.85], [-4.69, -2.27, 39.9], [-2.41, 8.88, 39.28], [-4.69, -2.25, 37.51], [-2.4, 8.9, 36.88], [-2.86, 6.67, 34.96], [-4.7, -2.27, 33.03], [-2.41, 8.88, 32.4], [-4.69, -2.25, 30.63], [-2.41, 8.9, 30.02], [-2.84, 6.55, 27.99], [-4.53, -2.06, 26.07], [-2.37, 8.98, 25.76]], "relaxed_positions_A": [[-4.12, 2.26, 6.85], [-2.62, 2.62, 7.26], [-2.03, 4.1, 7.37], [-1.67, 1.46, 8.01], [-9.67, -3.53, 8.25], [-2.42, 5.22, 8.53], [-4.1, 0.19, 8.82], [-4.63, 2.77, 9.48], [-0.0, 4.31, 9.93], [-1.68, 4.71, 9.99], [-4.1, 4.51, 11.47], [-2.43, 4.88, 11.54], [-2.17, 1.17, 12.07], [-1.68, 3.77, 12.63], [-0.0, 4.01, 12.94], [-2.43, 2.33, 13.18], [-4.1, 2.56, 13.5], [-4.59, 5.16, 14.06], [-0.0, 1.45, 14.59], [-1.68, 1.84, 14.66], [-4.1, 1.61, 16.13], [-2.43, 1.99, 16.2], [-2.17, 3.5, 16.73], [-1.68, 0.89, 17.29], [-0.0, 1.12, 17.61], [-2.43, 4.66, 17.85], [-4.1, 4.89, 18.16], [-4.59, 2.27, 18.72], [-0.01, 3.79, 19.24], [-1.68, 4.18, 19.32], [-4.13, 3.98, 20.8], [-2.45, 4.35, 20.85], [-2.13, 0.59, 21.38], [-1.68, 3.23, 21.91], [-0.01, 3.38, 22.18], [-2.38, 1.76, 22.49], [-4.07, 1.97, 22.71], [-4.5, 4.52, 23.48], [-0.03, 0.95, 23.85], [-1.64, 1.4, 23.96], [-4.12, 7.48, 6.85], [-2.62, 7.84, 7.26], [-2.03, 9.32, 7.37], [-1.67, 6.68, 8.01], [-9.67, 1.68, 8.25], [-2.42, 0.01, 8.53], [-4.1, 5.41, 8.82], [-4.63, -2.45, 9.48], [-0.0, 9.53, 9.93], [-1.68, -0.51, 9.99], [-4.1, -0.71, 11.47], [-2.43, -0.34, 11.54], [-2.17, 6.39, 12.07], [-1.68, 8.99, 12.63], [-0.0, 9.22, 12.94], [-2.43, 7.55, 13.18], [-4.1, 7.78, 13.5], [-4.59, -0.06, 14.06], [-0.0, 6.67, 14.59], [-1.68, 7.06, 14.66], [-4.1, 6.82, 16.13], [-2.43, 7.21, 16.2], [-2.17, 8.72, 16.73], [-1.68, 6.1, 17.29], [-0.0, 6.34, 17.61], [-2.43, -0.56, 17.85], [-4.1, -0.33, 18.16], [-4.59, 7.49, 18.72], [-0.0, 9.0, 19.27], [-1.68, 9.36, 19.33], [-4.09, -1.3, 20.81], [-2.41, -0.93, 20.89], [-2.22, 5.86, 21.41], [-1.69, 8.41, 22.05], [-9.7, 3.43, 22.33], [-2.42, 6.94, 22.62], [-4.12, 7.21, 22.9], [-4.52, -0.69, 23.44], [-0.06, 5.97, 23.87], [-1.72, 6.31, 24.06], [-8.97, -2.96, 6.85], [-7.47, -2.6, 7.26], [-6.88, -1.11, 7.37], [-6.52, 6.68, 8.01], [-4.82, 6.9, 8.25], [-7.27, 0.01, 8.53], [-8.95, 5.41, 8.82], [-9.48, -2.45, 9.48], [-4.85, -0.9, 9.93], [-6.53, -0.51, 9.99], [-8.95, -0.71, 11.47], [-7.28, -0.34, 11.54], [-7.02, 6.39, 12.07], [-6.52, -1.44, 12.63], [-4.85, -1.21, 12.94], [-7.27, -2.89, 13.18], [-8.95, -2.66, 13.5], [-9.44, -0.06, 14.06], [-4.85, 6.67, 14.59], [-6.52, -3.38, 14.66], [-8.95, -3.61, 16.13], [-7.27, -3.23, 16.2], [-7.02, -1.71, 16.73], [-6.52, 6.1, 17.29], [-4.85, 6.34, 17.61], [-7.27, -0.56, 17.85], [-8.95, -0.33, 18.16], [-9.44, -2.95, 18.72], [-4.85, -1.43, 19.26], [-6.52, -1.04, 19.33], [-8.95, -1.26, 20.77], [-7.27, -0.86, 20.87], [-7.03, 5.88, 21.24], [-6.53, -1.98, 21.97], [-4.85, -1.8, 22.26], [-7.28, -3.49, 22.44], [-8.95, -3.27, 22.7], [-9.38, -0.78, 23.4], [-5.0, 6.07, 23.83], [-6.63, 6.38, 23.89], [-8.97, 2.26, 6.85], [-7.47, 2.62, 7.26], [-6.88, 4.1, 7.37], [-6.52, 1.46, 8.01], [-4.82, 1.68, 8.25], [-7.27, 5.22, 8.53], [-8.95, 0.19, 8.82], [-9.48, 2.77, 9.48], [-4.85, 4.31, 9.93], [-6.53, 4.71, 9.99], [-8.95, 4.51, 11.47], [-7.28, 4.88, 11.54], [-7.02, 1.17, 12.07], [-6.52, 3.77, 12.63], [-4.85, 4.01, 12.94], [-7.27, 2.33, 13.18], [-8.95, 2.56, 13.5], [-9.44, 5.16, 14.06], [-4.85, 1.45, 14.59], [-6.52, 1.84, 14.66], [-8.95, 1.61, 16.13], [-7.27, 1.99, 16.2], [-7.02, 3.5, 16.73], [-6.52, 0.89, 17.29], [-4.85, 1.12, 17.61], [-7.27, 4.66, 17.85], [-8.95, 4.89, 18.16], [-9.44, 2.27, 18.72], [-4.86, 3.78, 19.25], [-6.54, 4.13, 19.31], [-8.97, 3.92, 20.84], [-7.29, 4.32, 20.85], [-7.09, 0.67, 21.38], [-6.54, 3.26, 21.99], [-4.85, 3.42, 22.26], [-7.26, 1.78, 22.58], [-8.97, 1.97, 22.92], [-9.44, 4.58, 23.49], [-4.82, 0.9, 23.81], [-6.42, 1.31, 23.94], [-8.71, -1.34, 44.4], [-6.38, -0.58, 43.84], [-6.84, -2.82, 41.89], [-8.69, -1.34, 39.94], [-6.41, -0.63, 39.32], [-8.68, -1.32, 37.56], [-6.39, -0.6, 36.93], [-6.85, -2.84, 35.0], [-8.7, -1.34, 33.07], [-6.41, -0.63, 32.45], [-8.68, -1.32, 30.68], [-6.41, -0.62, 30.05], [-6.85, -2.95, 28.13], [-8.46, -1.56, 25.96], [-6.45, -0.85, 25.89], [-5.94, 1.65, 44.4], [-3.61, 2.4, 43.84], [-4.07, 0.16, 41.89], [-5.92, 1.65, 39.94], [-3.64, 2.35, 39.32], [-5.91, 1.67, 37.56], [-3.62, 2.38, 36.93], [-4.08, 0.15, 35.0], [-5.93, 1.64, 33.07], [-3.64, 2.35, 32.45], [-5.91, 1.67, 30.68], [-3.64, 2.37, 30.05], [-4.13, 0.11, 28.26], [-6.38, 1.52, 26.33], [-4.2, 0.99, 25.33], [-0.4, 7.61, 44.4], [-7.77, 3.15, 43.84], [-8.23, 0.9, 41.89], [-0.38, 7.61, 39.94], [-7.79, 3.1, 39.32], [-0.37, 7.63, 37.56], [-7.78, 3.13, 36.93], [-8.24, 0.89, 35.0], [-0.39, 7.6, 33.07], [-7.79, 3.1, 32.45], [-0.37, 7.63, 30.68], [-7.81, 3.12, 30.07], [-8.35, 0.83, 28.3], [-0.35, 7.9, 26.28], [-7.86, 3.28, 25.94], [-3.17, 4.63, 44.4], [-0.84, 5.38, 43.84], [-1.3, 3.14, 41.89], [-3.15, 4.63, 39.94], [-0.87, 5.34, 39.32], [-3.14, 4.65, 37.56], [-0.85, 5.36, 36.93], [-1.31, 3.13, 35.0], [-3.16, 4.62, 33.07], [-0.87, 5.34, 32.45], [-3.14, 4.65, 30.68], [-0.85, 5.36, 30.05], [-1.24, 3.26, 27.89], [-2.85, 4.84, 25.95], [-9.21, 0.62, 25.41], [-7.33, 5.37, 44.4], [-5.0, 6.13, 43.84], [-5.46, 3.89, 41.89], [-7.31, 5.37, 39.94], [-5.02, 6.08, 39.32], [-7.3, 5.39, 37.56], [-5.01, 6.11, 36.93], [-5.47, 3.87, 35.0], [-7.31, 5.37, 33.07], [-5.02, 6.08, 32.45], [-7.3, 5.39, 30.68], [-5.0, 6.1, 30.03], [-5.16, 3.88, 27.88], [-7.16, 5.32, 26.14], [-4.58, 6.17, 25.44], [-1.78, 0.9, 44.4], [-9.15, -3.56, 43.84], [0.08, 9.85, 41.89], [-1.77, 0.9, 39.94], [-9.18, -3.61, 39.32], [-1.76, 0.92, 37.56], [-9.16, -3.58, 36.93], [0.07, 9.84, 35.0], [-1.77, 0.89, 33.07], [-9.18, -3.61, 32.45], [-1.76, 0.92, 30.68], [-9.14, -3.57, 30.06], [0.05, 9.93, 28.24], [-1.99, 0.89, 26.28], [-9.18, -4.01, 25.4], [-4.55, -2.08, 44.4], [-2.22, 9.11, 43.84], [-2.69, 6.87, 41.89], [-4.54, -2.08, 39.94], [-2.25, 9.06, 39.32], [-4.53, -2.06, 37.56], [-2.24, 9.09, 36.93], [-2.7, 6.85, 35.0], [-4.54, -2.09, 33.07], [-2.25, 9.06, 32.45], [-4.53, -2.06, 30.68], [-2.25, 9.1, 30.06], [-2.64, 6.81, 28.0], [-4.4, -1.81, 25.99], [-2.19, 9.17, 25.8]], "largest_force_eV_per_A": 0.064}, "notes_on_the_results": {"warnings": ["The joined cell has rearranged, moving an atom of O in La₂O₂S by 1.5 Å, and another search could end elsewhere.", "The crystals have begun to react or mix, and the values include that. These atoms have lost at least half of their shortest bonds to their own crystal, and are bonded to the other: 1 La of La₂O₂S (from O to N)."]}, "run_times": ["structure search with the learned potential PET-MAD and D3 (265 atoms): 1,141 s on 16 vCPUs (AMD EPYC).", "r²SCAN+rVV10 potentials and edges of a bulk crystal in our DFT code, 2 runs (5 to 10 atoms): 5 to 12 s each on 16 vCPUs (AMD EPYC).", "HSE06 band edges of a bulk crystal in our DFT code, 2 runs (5 to 10 atoms): 7 to 8 s each on 16 vCPUs (AMD EPYC).", "r²SCAN+rVV10 relaxation of a slab in our DFT code, 3 runs (105 to 265 atoms): 71 to 1,812 s each on 16 vCPUs (AMD EPYC).", "r²SCAN+rVV10 single point of a slab in our DFT code, 3 runs (105 to 265 atoms): 42 to 152 s each on 16 vCPUs (AMD EPYC, Intel Xeon)."]}